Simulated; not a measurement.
{"series": "On SnF₄(001), one Sn atom takes 2 of a neutral base", "what_changes": "the ligand", "about": "These values are gathered from the members' own records, and the series may have further members that aren't given here. A pair of members is compared in the methods that have both. The methods disagree on it if two put it in opposite orders, each by more than any stated margin, and it's otherwise too close to tell if one is within that margin. Signs are counted likewise. A percentage is null where the mean size is within the margin. Agreement between methods doesn't show that they're right.", "quantities": [{"quantity": "the energy to take up the last ligand, in eV", "methods_and_checks": ["A model of a step in thermal atomic layer etching. Materials and reagents are varied systematically, so this pair needn't be a known or workable etch. Each value is the energy of its equation's right side less the left, so a large positive one is a very unfavourable step. What isn't in square brackets is a gas. Each gas is the one written molecule, though some would condense or form dimers, as those of Al and Ga do strongly. Plane-wave PAW DFT, with no zero-point terms. Learned potentials proposed the structures, r²SCAN+rVV10 converged them, and any other method is a single point on those. RPBE has no dispersion term, so can put a state that dispersion binds, as it does a large adsorbed molecule, far too high. This sort of step hasn't been checked against measurements on surfaces. With two or more ligands on the atom, one search alone can miss a far lower form. "], "members": [{"member": "CH₃CN", "note": "[Sn with 1 CH₃CN] + CH₃CN → [Sn with 2 CH₃CN]. By a learned potential, the surface with 2 CH₃CN on its Sn atom is metastable by about 0.4 eV.", "r²SCAN+rVV10": -0.68, "HSE06-D3(BJ)": -0.56, "rev-vdW-DF2": -0.5, "RPBE": 0.26, "ωB97M-V": -0.66}, {"member": "CO", "note": "One of its states wasn't found as a sound minimum, though it may have one."}, {"member": "NH₃", "note": "[Sn with 1 NH₃] + NH₃ → [Sn with 2 NH₃]. With 2 NH₃, 1 NH₃ lies under the surface, and no way there was calculated. So that state's energy isn't that of binding on top.", "r²SCAN+rVV10": -1.03, "HSE06-D3(BJ)": -1.11, "rev-vdW-DF2": -1.07, "RPBE": -0.69, "ωB97M-V": -0.98}, {"member": "NMe₃", "note": "[Sn with 1 NMe₃] + NMe₃ → [Sn with 2 NMe₃]. With 2 NMe₃, the Sn atom has moved 3.6 Å from its site, and is already partly removed. In r²SCAN+rVV10 the last NMe₃'s uptake costs energy. Only forms that hold it on this Sn atom were counted, so that state may be a forced one, whose energy includes the cost of opening the site, or a lower form was missed. The bonds that tie the atom to the surface fall from 5 to 2. NMe₃ is trimethylamine. By a learned potential, the surface with 2 NMe₃ on its Sn atom is metastable by about 1.1 eV.", "r²SCAN+rVV10": 0.44, "HSE06-D3(BJ)": 0.28, "rev-vdW-DF2": 0.3, "ωB97M-V": 0.4}, {"member": "N₂H₄", "note": "[Sn with 1 N₂H₄] + N₂H₄ → [Sn with 2 N₂H₄].", "r²SCAN+rVV10": -1.31, "HSE06-D3(BJ)": -1.27, "rev-vdW-DF2": -1.25, "RPBE": -0.57, "ωB97M-V": -1.2}, {"member": "PEt₃", "note": "[Sn with 1 PEt₃] + PEt₃ → [Sn with 2 PEt₃]. With 2 PEt₃, the Sn atom has moved 3.2 Å from its site, and is already partly removed. PEt₃ is triethylphosphine. By a learned potential, the surface with 2 PEt₃ on its Sn atom is metastable by about 2.4 eV.", "r²SCAN+rVV10": 0.0, "HSE06-D3(BJ)": -0.28, "rev-vdW-DF2": -0.15, "ωB97M-V": 0.02}, {"member": "PMe₃", "note": "[Sn with 1 PMe₃] + PMe₃ → [Sn with 2 PMe₃]. With 2 PMe₃, the Sn atom has moved 2.9 Å from its site, and is already partly removed. In r²SCAN+rVV10 the last PMe₃'s uptake costs energy. Only forms that hold it on this Sn atom were counted, so that state may be a forced one, whose energy includes the cost of opening the site, or a lower form was missed. The bonds that tie the atom to the surface fall from 5 to 2. PMe₃ is trimethylphosphine. By a learned potential, the surface with 2 PMe₃ on its Sn atom is metastable by about 2.8 eV.", "r²SCAN+rVV10": 0.24, "HSE06-D3(BJ)": 0.1, "rev-vdW-DF2": 0.18, "RPBE": 0.42, "ωB97M-V": 0.3}, {"member": "THF", "note": "[Sn with 1 THF] + THF → [Sn with 2 THF]. THF is tetrahydrofuran. By a learned potential, the surface with 2 THF on its Sn atom is metastable by about 0.6 eV.", "r²SCAN+rVV10": -0.45, "HSE06-D3(BJ)": -0.17, "rev-vdW-DF2": -0.22, "RPBE": 1.1, "ωB97M-V": -0.48}, {"member": "py", "note": "[Sn with 1 py] + pyridine → [Sn with 2 py]. py is pyridine. By a learned potential, the surface with 2 py on its Sn atom is metastable by about 0.2 eV.", "r²SCAN+rVV10": -0.81, "HSE06-D3(BJ)": -0.66, "rev-vdW-DF2": -0.68, "RPBE": 0.48, "ωB97M-V": -0.77}]}, {"quantity": "the energy for the atom to leave with its ligands, in eV", "methods_and_checks": ["A model of a step in thermal atomic layer etching. Materials and reagents are varied systematically, so this pair needn't be a known or workable etch. Each value is the energy of its equation's right side less the left, so a large positive one is a very unfavourable step. What isn't in square brackets is a gas. Each gas is the one written molecule, though some would condense or form dimers, as those of Al and Ga do strongly. Plane-wave PAW DFT, with no zero-point terms. Learned potentials proposed the structures, r²SCAN+rVV10 converged them, and any other method is a single point on those. RPBE has no dispersion term, so can put a state that dispersion binds, as it does a large adsorbed molecule, far too high. This sort of step hasn't been checked against measurements on surfaces. With two or more ligands on the atom, one search alone can miss a far lower form. "], "members": [{"member": "CH₃CN", "note": "[Sn with 2 CH₃CN] → [vacancy] + SnF₄(CH₃CN)₂. By a learned potential, the surface with 2 CH₃CN on its Sn atom is metastable by about 0.4 eV.", "r²SCAN+rVV10": 4.84, "HSE06-D3(BJ)": 4.15, "rev-vdW-DF2": 3.75, "RPBE": 1.27, "ωB97M-V": 4.61}, {"member": "CO", "note": "One of its states wasn't found as a sound minimum, though it may have one."}, {"member": "NH₃", "note": "[Sn with 2 NH₃] → [vacancy] + SnF₄(NH₃)₂. With 2 NH₃, 1 NH₃ lies under the surface, and no way there was calculated. So that state's energy isn't that of binding on top.", "r²SCAN+rVV10": 4.5, "HSE06-D3(BJ)": 4.09, "rev-vdW-DF2": 3.73, "RPBE": 1.82, "ωB97M-V": 4.3}, {"member": "NMe₃", "note": "[Sn with 2 NMe₃] → [vacancy] + SnF₄(NMe₃)₂. With 2 NMe₃, the Sn atom has moved 3.6 Å from its site, and is already partly removed. In r²SCAN+rVV10 the last NMe₃'s uptake costs energy. Only forms that hold it on this Sn atom were counted, so that state may be a forced one, whose energy includes the cost of opening the site, or a lower form was missed. The bonds that tie the atom to the surface fall from 5 to 2. By a learned potential, the surface with 2 NMe₃ on its Sn atom is metastable by about 1.1 eV.", "r²SCAN+rVV10": 2.98, "HSE06-D3(BJ)": 2.7, "rev-vdW-DF2": 2.29, "ωB97M-V": 2.87}, {"member": "N₂H₄", "note": "[Sn with 2 N₂H₄] → [vacancy] + SnF₄(N₂H₄)₂.", "r²SCAN+rVV10": 4.77, "HSE06-D3(BJ)": 4.25, "rev-vdW-DF2": 3.93, "RPBE": 1.76, "ωB97M-V": 4.46}, {"member": "PEt₃", "note": "[Sn with 2 PEt₃] → [vacancy] + SnF₄(PEt₃)₂. With 2 PEt₃, the Sn atom has moved 3.2 Å from its site, and is already partly removed. By a learned potential, the surface with 2 PEt₃ on its Sn atom is metastable by about 2.4 eV.", "r²SCAN+rVV10": 4.36, "HSE06-D3(BJ)": 4.1, "rev-vdW-DF2": 3.56, "RPBE": 1.08, "ωB97M-V": 4.23}, {"member": "PMe₃", "note": "[Sn with 2 PMe₃] → [vacancy] + SnF₄(PMe₃)₂. With 2 PMe₃, the Sn atom has moved 2.9 Å from its site, and is already partly removed. In r²SCAN+rVV10 the last PMe₃'s uptake costs energy. Only forms that hold it on this Sn atom were counted, so that state may be a forced one, whose energy includes the cost of opening the site, or a lower form was missed. The bonds that tie the atom to the surface fall from 5 to 2. By a learned potential, the surface with 2 PMe₃ on its Sn atom is metastable by about 2.8 eV.", "r²SCAN+rVV10": 4.11, "HSE06-D3(BJ)": 3.75, "rev-vdW-DF2": 3.27, "RPBE": 1.07, "ωB97M-V": 3.95}, {"member": "THF", "note": "[Sn with 2 THF] → [vacancy] + SnF₄(THF)₂. By a learned potential, the surface with 2 THF on its Sn atom is metastable by about 0.6 eV.", "r²SCAN+rVV10": 4.2, "HSE06-D3(BJ)": 3.52, "rev-vdW-DF2": 3.15, "RPBE": 0.37, "ωB97M-V": 4.07}, {"member": "py", "note": "[Sn with 2 py] → [vacancy] + SnF₄(py)₂. By a learned potential, the surface with 2 py on its Sn atom is metastable by about 0.2 eV.", "r²SCAN+rVV10": 4.5, "HSE06-D3(BJ)": 3.85, "rev-vdW-DF2": 3.5, "RPBE": 0.68, "ωB97M-V": 4.31}]}, {"quantity": "the energy of the whole removal from this site, in eV", "methods_and_checks": ["A model of a step in thermal atomic layer etching. Materials and reagents are varied systematically, so this pair needn't be a known or workable etch. Each value is the energy of its equation's right side less the left, so a large positive one is a very unfavourable step. What isn't in square brackets is a gas. Each gas is the one written molecule, though some would condense or form dimers, as those of Al and Ga do strongly. Plane-wave PAW DFT, with no zero-point terms. Learned potentials proposed the structures, r²SCAN+rVV10 converged them, and any other method is a single point on those. RPBE has no dispersion term, so can put a state that dispersion binds, as it does a large adsorbed molecule, far too high. This sort of step hasn't been checked against measurements on surfaces. With two or more ligands on the atom, one search alone can miss a far lower form. "], "members": [{"member": "CH₃CN", "note": "[surface] + 2 CH₃CN → [vacancy] + SnF₄(CH₃CN)₂.", "r²SCAN+rVV10": 3.11, "HSE06-D3(BJ)": 2.79, "rev-vdW-DF2": 2.11, "RPBE": 0.82, "ωB97M-V": 2.98}, {"member": "CO", "note": "[surface] + 2 CO → [vacancy] + SnF₄(CO)₂.", "r²SCAN+rVV10": 3.94, "HSE06-D3(BJ)": 3.56, "rev-vdW-DF2": 2.84, "RPBE": 1.38, "ωB97M-V": 3.83}, {"member": "NH₃", "note": "[surface] + 2 NH₃ → [vacancy] + SnF₄(NH₃)₂.", "r²SCAN+rVV10": 1.99, "HSE06-D3(BJ)": 1.69, "rev-vdW-DF2": 1.04, "RPBE": -0.18, "ωB97M-V": 1.89}, {"member": "NMe₃", "note": "[surface] + 2 NMe₃ → [vacancy] + SnF₄(NMe₃)₂.", "r²SCAN+rVV10": 1.49, "HSE06-D3(BJ)": 1.37, "rev-vdW-DF2": 0.64, "RPBE": -0.03, "ωB97M-V": 1.37}, {"member": "N₂H₄", "note": "[surface] + 2 N₂H₄ → [vacancy] + SnF₄(N₂H₄)₂.", "r²SCAN+rVV10": 1.7, "HSE06-D3(BJ)": 1.48, "rev-vdW-DF2": 0.78, "RPBE": -0.25, "ωB97M-V": 1.64}, {"member": "PEt₃", "note": "[surface] + 2 PEt₃ → [vacancy] + SnF₄(PEt₃)₂.", "r²SCAN+rVV10": 1.5, "HSE06-D3(BJ)": 1.16, "RPBE": -0.23, "ωB97M-V": 1.52}, {"member": "PMe₃", "note": "[surface] + 2 PMe₃ → [vacancy] + SnF₄(PMe₃)₂.", "r²SCAN+rVV10": 1.8, "HSE06-D3(BJ)": 1.45, "rev-vdW-DF2": 0.87, "ωB97M-V": 1.83}, {"member": "THF", "note": "[surface] + 2 THF → [vacancy] + SnF₄(THF)₂.", "r²SCAN+rVV10": 2.3, "HSE06-D3(BJ)": 2.19, "rev-vdW-DF2": 1.44, "RPBE": 0.7, "ωB97M-V": 2.15}, {"member": "py", "note": "[surface] + 2 pyridine → [vacancy] + SnF₄(py)₂.", "r²SCAN+rVV10": 1.79, "HSE06-D3(BJ)": 1.52, "rev-vdW-DF2": 0.85, "RPBE": -0.12, "ωB97M-V": 1.67}]}, {"quantity": "the energy of the whole removal from the bulk crystal, in eV", "methods_and_checks": ["A model of a step in thermal atomic layer etching. Materials and reagents are varied systematically, so this pair needn't be a known or workable etch. Each value is the energy of its equation's right side less the left, so a large positive one is a very unfavourable step. What isn't in square brackets is a gas. Each gas is the one written molecule, though some would condense or form dimers, as those of Al and Ga do strongly. Plane-wave PAW DFT, with no zero-point terms. Learned potentials proposed the structures, r²SCAN+rVV10 converged them, and any other method is a single point on those. RPBE has no dispersion term, so can put a state that dispersion binds, as it does a large adsorbed molecule, far too high. This sort of step hasn't been checked against measurements on surfaces. With two or more ligands on the atom, one search alone can miss a far lower form. "], "members": [{"member": "CH₃CN", "note": "[Sn's share of the crystal] + 2 CH₃CN → SnF₄(CH₃CN)₂.", "r²SCAN+rVV10": 0.67, "HSE06-D3(BJ)": 0.49, "rev-vdW-DF2": 0.3, "RPBE": -0.35, "ωB97M-V": 0.65}, {"member": "CO", "note": "[Sn's share of the crystal] + 2 CO → SnF₄(CO)₂.", "r²SCAN+rVV10": 1.5, "HSE06-D3(BJ)": 1.26, "rev-vdW-DF2": 1.03, "RPBE": 0.2, "ωB97M-V": 1.5}, {"member": "NH₃", "note": "[Sn's share of the crystal] + 2 NH₃ → SnF₄(NH₃)₂.", "r²SCAN+rVV10": -0.44, "HSE06-D3(BJ)": -0.61, "rev-vdW-DF2": -0.77, "RPBE": -1.36, "ωB97M-V": -0.45}, {"member": "NMe₃", "note": "[Sn's share of the crystal] + 2 NMe₃ → SnF₄(NMe₃)₂.", "r²SCAN+rVV10": -0.94, "HSE06-D3(BJ)": -0.93, "rev-vdW-DF2": -1.17, "RPBE": -1.21, "ωB97M-V": -0.97}, {"member": "N₂H₄", "note": "[Sn's share of the crystal] + 2 N₂H₄ → SnF₄(N₂H₄)₂.", "r²SCAN+rVV10": -0.73, "HSE06-D3(BJ)": -0.81, "rev-vdW-DF2": -1.03, "RPBE": -1.43, "ωB97M-V": -0.69}, {"member": "PEt₃", "note": "[Sn's share of the crystal] + 2 PEt₃ → SnF₄(PEt₃)₂.", "r²SCAN+rVV10": -0.93, "HSE06-D3(BJ)": -1.14, "rev-vdW-DF2": -1.22, "RPBE": -1.4, "ωB97M-V": -0.82}, {"member": "PMe₃", "note": "[Sn's share of the crystal] + 2 PMe₃ → SnF₄(PMe₃)₂.", "r²SCAN+rVV10": -0.63, "HSE06-D3(BJ)": -0.85, "rev-vdW-DF2": -0.94, "RPBE": -1.37, "ωB97M-V": -0.5}, {"member": "THF", "note": "[Sn's share of the crystal] + 2 THF → SnF₄(THF)₂.", "r²SCAN+rVV10": -0.14, "HSE06-D3(BJ)": -0.11, "rev-vdW-DF2": -0.37, "RPBE": -0.48, "ωB97M-V": -0.18}, {"member": "py", "note": "[Sn's share of the crystal] + 2 pyridine → SnF₄(py)₂.", "r²SCAN+rVV10": -0.64, "HSE06-D3(BJ)": -0.78, "rev-vdW-DF2": -0.96, "RPBE": -1.29, "ωB97M-V": -0.66}], "agreement": {"margin": 0.03, "all methods but RPBE": {"on_each_member's_sign": {"agree": 9, "disagree": 0}, "on_each_pair's_order": {"agree": 32, "disagree": 3, "too_close_to_tell": 1}}, "all methods": {"on_each_member's_sign": {"agree": 8, "disagree": 1}, "on_each_pair's_order": {"agree": 24, "disagree": 8, "too_close_to_tell": 4}}, "HSE06-D3(BJ) against r²SCAN+rVV10": {"on_each_member's_sign": {"agree": 9, "disagree": 0}, "on_each_pair's_order": {"agree": 32, "disagree": 1, "too_close_to_tell": 3}, "mean_difference": -0.133, "mean_absolute_difference_as_percent_of_the_mean_size": 19.3, "mean_absolute_difference_in_changes_between_members_as_percent_of_their_mean_size": 13.0}, "rev-vdW-DF2 against r²SCAN+rVV10": {"on_each_member's_sign": {"agree": 9, "disagree": 0}, "on_each_pair's_order": {"agree": 34, "disagree": 0, "too_close_to_tell": 2}, "mean_difference": -0.317, "mean_absolute_difference_as_percent_of_the_mean_size": 43.1, "mean_absolute_difference_in_changes_between_members_as_percent_of_their_mean_size": 9.3}, "ωB97M-V against r²SCAN+rVV10": {"on_each_member's_sign": {"agree": 9, "disagree": 0}, "on_each_pair's_order": {"agree": 33, "disagree": 0, "too_close_to_tell": 3}, "mean_difference": 0.0178, "mean_absolute_difference_as_percent_of_the_mean_size": 6.0, "mean_absolute_difference_in_changes_between_members_as_percent_of_their_mean_size": 7.8}, "RPBE against r²SCAN+rVV10": {"on_each_member's_sign": {"agree": 8, "disagree": 1}, "on_each_pair's_order": {"agree": 26, "disagree": 5, "too_close_to_tell": 5}, "mean_difference": -0.712, "mean_absolute_difference_as_percent_of_the_mean_size": 96.8, "mean_absolute_difference_in_changes_between_members_as_percent_of_their_mean_size": 44.9}}}]}